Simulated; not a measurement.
{"formula": "La2EuB10O19", "space_group": "C2", "property": "magnetic ground state among collinear orders", "method": {"name": "r²SCAN", "program": "dft", "known_error": "On compounds whose moments are Eu's in our tests, it told rightly whether a magnet has a net moment or is an antiferromagnet in 40 of 65, gave a net moment to 25 of the 51 antiferromagnets, and gave moments to all 6 that have no magnetic order. Its competing phases and elements may have used any of our builds. Put on one zero, their energies agreed within 0.13 meV per atom in nine of ten, but about one magnetic run in fifty ended in another state."}, "notes": ["The moments are spins alone, and a site's is that within a sphere whose radius is about 0.4 of its atom's shortest bond.", "r²SCAN can make the volume of a compound of divalent Eu 5% too small.", "r²SCAN puts europium's filled 4f states too high, so the real gap may be much wider than r²SCAN's."], "caution": "Some of these results are doubtful; see the notes after them.", "values": {"magnetic_order": "ferromagnetic", "kind_of_order_is_decided_in_this_method": false, "net_moment_μB_per_formula_unit": 7.0, "magnetisation_T": 0.24, "site_moments_μB": {"Eu": 6.68}, "list_of_orders": [{"order": "parallel spins", "energy_meV_per_magnetic_atom": 0}, {"order": "spins opposed in none of the Eu–Eu pairs at 6.48 Å and all at 9.21 Å", "energy_meV_per_magnetic_atom": 0.0}, {"order": "spins opposed in half of the Eu–Eu pairs at 6.48 Å and none at 9.21 Å", "energy_meV_per_magnetic_atom": 0.1}, {"order": "spins opposed in half of the Eu–Eu pairs at 6.48 Å and all at 9.21 Å", "energy_meV_per_magnetic_atom": 0.1}, {"order": "spins opposed in all of the Eu–Eu pairs at 6.48 Å and none at 9.21 Å", "energy_meV_per_magnetic_atom": 0.2}]}, "structure": {"cell": {"a": 11.157, "b": 6.578, "c": 9.213, "beta": 91.41}, "sites": [["La", "4c", 0.1641, 0, 0.6452], ["Eu", "2a", 0, 0.1831, 0], ["B", "4c", 0.0386, 0.6758, 0.3433], ["B", "4c", 0.0654, 0.3059, 0.3755], ["B", "4c", 0.1161, 0.4427, 0.7636], ["B", "4c", 0.1724, 0.9837, 0.2953], ["B", "4c", 0.2338, 0.977, 0.0342], ["O", "2b", 0, 0.2314, 0.5], ["O", "4c", 0.0189, 0.2927, 0.7484], ["O", "4c", 0.0721, 0.8743, 0.3699], ["O", "4c", 0.0731, 0.6471, 0.7141], ["O", "4c", 0.1103, 0.5198, 0.388], ["O", "4c", 0.1461, -0.0122, 0.1399], ["O", "4c", 0.1487, 0.4543, 0.9186], ["O", "4c", 0.1753, 0.1867, 0.3615], ["O", "4c", 0.198, -0.0029, 0.8944], ["O", "4c", 0.2164, 0.3759, 0.6759]], "relaxed_in": "r²SCAN", "starting_structure": "a guess, made by putting other elements into another crystal's structure, and relaxing or resizing it with learned potentials"}, "ground_state": {"method": "r²SCAN", "program": "dft", "energy_above_hull_meV_per_atom": 0}, "notes_on_the_results": {"notes": ["By their coarse meshes of k-points, the list's energies can be several meV off.", "The lowest orders that were compared lie within 1 meV per magnetic atom of each other, so in this method the crystal would order only below about 10 K, if at all, unless other pairs of spins couple more strongly.", "The magnetic order is undecided, since the lowest states are too close to rank with confidence. One of them has opposed spins and no net moment, and the values are for another.", "This is the lowest state found from six collinear starts. The list's distances and energies, per Eu, are from rougher runs with fewer k-points, on the structure relaxed from parallel spins. With the full k-points, and relaxed only where that promised a gain, the best other state lies within 0.1 meV per Eu of it. The list leaves out further states, from +0.2 up."]}}